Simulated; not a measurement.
{"formula": "AgMg(SO4)2", "space_group": "P2_1/c", "property": "orbital make-up of the electronic states", "method": {"name": "r²SCAN, with Löwdin's projections of the states", "program": "our DFT code", "known_error": "In our tests on 61 crystals, our DFT code and VASP agreed within 0.05 eV on a centre and 1 point on a share nine times in ten, but another choice of orbitals often changes a share by 10 to 60% of itself, and typically moves a centre by 0.1 eV, or by 0.3 for an early metal's d and 0.7 for a metal's p."}, "notes": ["Our DFT code projects the states on free atoms' orbitals, made orthogonal by Löwdin's method, and our own script averages over energy, so counts and shares are approximate.", "A shell's centre is the mean energy of the middle 80% of its filled states, over all its element's atoms, and its marks are the means around their 10% and 90% points. Its count includes its share of the bonds, so a formally empty shell has one too.", "What a shell has below the lowest energy that is counted, as in the 2s bands of N, O and F, is left out, so its count can be short.", "Energies are from the valence-band top, and states are counted down to −12 eV. A shell may have gaps between its marks, so its centre is a mean and needn't be a level. Weight in a distant band can pull a mark far out, and the centre too.", "The shares of the highest filled and the lowest empty state are means over any states that are degenerate with them. Those within 0.3 eV can differ, since a flatter band nearby can outweigh that state.", "The rest of the states lies in shells that aren't named, such as most elements' outer s, or in no orbital, as between the atoms. Most metals' empty p shells aren't projected on, so their neighbours' counts and shares take in part of that weight.", "The remaining notes are on the crystal's structure and ground state.", "r²SCAN can choose the wrong magnetic order, or give one to a crystal that really has none."], "caution": "The crystal's structure or ground state is in some doubt; see the notes after the results.", "values": {"filled_shells": {"Ag 4d": {"electrons_per_atom": 9.4, "centre_eV": -2.76, "lower_mark_eV": -5.1, "upper_mark_eV": -1.1}, "S 3p": {"electrons_per_atom": 1.2, "centre_eV": -6.76, "lower_mark_eV": -7.7, "upper_mark_eV": -3.6}, "O 2p": {"electrons_per_atom": 4.9, "centre_eV": -3.56, "lower_mark_eV": -7.6, "upper_mark_eV": -0.9}}, "shares_within_0.3_eV_of_the_valence_band_top_percent": {"O 2p": 65, "Ag 4d": 31, "S 3p": 1, "the rest": 3}, "shares_within_0.3_eV_of_the_conduction_band_bottom_percent": {"Ag 4d": 48, "O 2p": 46, "S 3p": 1, "the rest": 5}, "shares_of_the_highest_filled_state_percent": {"O 2p": 67, "Ag 4d": 29, "S 3p": 1, "the rest": 3}, "shares_of_the_lowest_empty_state_percent": {"Ag 4d": 49, "O 2p": 44, "S 3p": 1, "the rest": 6}}, "structure": {"cell": {"a": 4.978, "b": 8.581, "c": 8.29, "beta": 122.02}, "sites": [["Ag", "2a", 0, 0, 0], ["Mg", "2d", 0.5, 0, 0.5], ["S", "4e", 0.1989, 0.1798, 0.7288], ["O", "4e", 0.1193, 0.6387, 0.927], ["O", "4e", 0.2154, 0.1447, 0.2542], ["O", "4e", 0.2778, 0.1168, 0.9145], ["O", "4e", 0.4399, 0.1298, 0.6895]], "relaxed_in": "r²SCAN", "starting_structure": "a guess, made by putting other elements into another crystal's structure, and relaxing or resizing it with learned potentials"}, "ground_state": {"method": "r²SCAN", "program": "our DFT code", "energy_above_hull_meV_per_atom": 0, "magnetic_order": "antiferromagnetic"}, "notes_on_the_results": {"notes": ["The remaining notes are on the crystal's structure and ground state.", "Without a U, the gap in r²SCAN of a compound with moments on an open d shell can be several times too narrow."]}, "run_times": {"this_property": ["Our DFT code, r²SCAN single point with density of states (24 atoms, 96 k-points, 616-point k-mesh for the density of states, spin-polarised): 2.4 min on 16 vCPUs (AMD EPYC)."]}}